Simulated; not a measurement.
{"formula": "Pd4Ag3Al", "space_group": "I4/mmm", "property": "orbital make-up of the electronic states", "method": {"name": "r²SCAN, with Löwdin's projections of the states", "program": "our DFT code", "known_error": "In our tests on 61 crystals, our DFT code and VASP agreed within 0.05 eV on a centre and 1 point on a share nine times in ten, but another choice of orbitals often changes a share by 10 to 60% of itself, and typically moves a centre by 0.1 eV, or by 0.3 for an early metal's d and 0.7 for a metal's p."}, "notes": ["Our DFT code projects the states on free atoms' orbitals, made orthogonal by Löwdin's method, and our own script averages over energy, so counts and shares are approximate.", "A shell's centre is the mean energy of the middle 80% of its filled states, over all its element's atoms, and its marks are the means around their 10% and 90% points. Its count includes its share of the bonds, so a formally empty shell has one too.", "Energies are from the Fermi level, and states are counted down to −12 eV, or −17 for Al 3p. A shell may have gaps between its marks, so its centre is a mean and needn't be a level. Weight in a distant band can pull a mark far out, and the centre too.", "Densities of states are of both spins, and are converged to about 5%, except beside narrow peaks and in dips. Those at the Fermi level are averaged over about 0.1 eV, so beside a steep edge they take in its tail.", "The rest of the states lies in shells that aren't named, such as most elements' outer s, or in no orbital, as between the atoms. Most metals' empty p shells aren't projected on, so their neighbours' counts and shares take in part of that weight."], "values": {"filled_shells": {"Pd 4d": {"electrons_per_atom": 9.5, "centre_eV": -2.59, "lower_mark_eV": -5.0, "upper_mark_eV": -1.2}, "Ag 4d": {"electrons_per_atom": 9.8, "centre_eV": -4.49, "lower_mark_eV": -5.7, "upper_mark_eV": -2.2}, "Al 3p": {"electrons_per_atom": 2.0, "centre_eV": -3.99, "lower_mark_eV": -6.0, "upper_mark_eV": -1.0}}, "states_at_the_fermi_level_per_eV_per_atom": 0.25, "mean_states_per_eV_per_atom_in_ranges_from_the_fermi_level": {"−1.5 to 0 eV": 0.82, "−0.3 to 0 eV": 0.2, "0 to 0.3 eV": 0.24, "0 to 1.5 eV": 0.28}, "shares_at_the_fermi_level_percent": {"Pd 4d": 34, "Al 3p": 18, "Ag 4d": 9, "the rest": 39}, "states_at_the_fermi_level_per_eV_per_atom_of_its_element": {"Pd 4d": 0.17, "Ag 4d": 0.063, "Al 3p": 0.35}}, "structure": {"cell": {"a": 4.195, "c": 14.141}, "sites": [["Pd", "8g", 0, 0.5, 0.1167], ["Ag", "2a", 0, 0, 0], ["Ag", "4e", 0, 0, 0.2497], ["Al", "2b", 0, 0, 0.5]], "relaxed_in": "r²SCAN", "starting_structure": "a guess, made by putting other elements into a known structure and scaling its cell"}, "ground_state": {"method": "r²SCAN", "program": "our DFT code", "energy_above_hull_meV_per_atom": 37, "magnetic_order": "none"}, "notes_on_the_results": {"notes": ["Within 1.5 eV of the Fermi level the density of states, per eV and atom and averaged over about 0.1 eV, is highest (1.67) at −1.35 eV. Within 1.5 eV of the Fermi level it is lowest (0.16) at −0.30 eV."]}, "run_times": {"this_property": ["Our DFT code, r²SCAN single point with density of states (8 atoms, 9×9×9 k-mesh, 16×16×16 k-mesh for the density of states): 15 s on 16 vCPUs (AMD EPYC)."]}}